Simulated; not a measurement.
{"reaction": "HfCpCl3 + HOSiH2OSiH2OH → Hf(OSiH2OSiH2OH)Cl3 + CpH", "site": "HOSiH2OSiH2OH stands for a pair of neighbouring silanols. The surface is silica.", "what": "Exchange. It was sought as a relay, in which the first OH binds to the molecule's centre and gives its H to the second OH, which gives its own to the ligand.", "abbreviations": {"CpH": "cyclopentadiene, C5H6", "Cp": "cyclopentadienyl, C5H5"}, "about": "In area-selective deposition, unwanted growth often starts at a few sites or flaws of the surface that should stay bare. This is one first reaction at such a site, of a precursor, a fragment of one, an inhibitor, a co-reactant or a by-product. The second reactant is a small molecule that stands for one site of a surface, and its other groups only cap the bonds that would go on into the solid. It's free in the gas, so it lacks the solid's stiffness, crowding and neighbouring sites, and a cap that bends round and binds can set a value or a trend. Each molecule is taken as a monomer, though some dimerise, as many of Al's do. The entropies and rates are those of two free molecules, so they don't give a chance of sticking to a surface. The reaction was listed by rule, so the same pair may react faster in another way, and its molecules may never have been made. A complex may be held by a cap, and needn't be the lowest. Formulas show which atoms were joined at the start, and no multiple bonds.", "method": {"program": "PySCF 2.15.1, in Gaussian basis sets with density fitting. Elements beyond Kr have scalar-relativistic core potentials, and lighter ones no relativity.", "search": "The learned potential OrbMol-v2 searched each molecule's shapes, conformers and spins. It sought the path from random guesses with the bonds half made, and by drawing the free molecules together, and followed each saddle down on both sides. Isomers of one complex are taken to interconvert freely.", "structures": "The lowest few forms of each molecule and the lowest path's saddles were relaxed in ωB97X-D3(BJ), in def2-TZVP with def2-SVP on C and H. So were that path's intermediates, and the reactants' complex and the deepest one where the potential binds them by over 34 kJ/mol, in one whole spin. That functional also gave the harmonic vibrations (by finite differences), the dipoles, the Mayer bond orders and the Hirshfeld charges, whose free atoms are spherical, spin-restricted Hartree–Fock ones.", "energies": "Single points on those structures in def2-TZVPD, with no counterpoise correction. ωB97M-V is the main method, and each molecule has the spin that is lowest in it. Open shells are unrestricted, and so is a singlet saddle, pair's complex or molecule with a partly filled d shell, where ωB97X-D3(BJ) finds that lower. Those states were tested for stability only in that functional, from which the others start. The d⁰ molecules of Cr, Ru and Os were tested too, unless a doubt says otherwise, but are taken as open shells only where all four functionals prefer that by 8 kJ/mol or more, since exact exchange favours it. Other singlet molecules are restricted and untested. r²SCAN has no exact exchange, and usually puts barriers too low. Spin–orbit coupling is left out, but for the levels of free O, OH and halogen atoms, which are from separate first-order PBE0 runs in our DFT code.", "CCSD(T)": "On restricted Hartree–Fock orbitals with a frozen core, in def2-TZVPP, plus MP2's change on going to def2-QZVPP. It isn't extrapolated to a complete basis. Transition metals' outer s and p shells, and the d shells of Ga to Br and In to I, are correlated in these valence bases with no counterpoise correction, which overbinds their saddles and complexes (by up to 26 kJ/mol, or 39%, in a few tests in MP2).", "thermal_terms": "Ideal gases at 1 bar, of rigid rotors with unscaled harmonic vibrations, each in one conformer. The entropy of modes under about 100 cm⁻¹ is damped by Grimme's formula. All the methods share these terms."}, "known_errors": ["Against measurements on small molecules, ωB97M-V missed three of our five marks. Its reaction enthalpies are off by 7 kJ/mol on average (8%) in 27 cases with no transition metal, which passed, and by 20 (24%) in 14 with one, which missed. Its 16 rates of abstraction are off threefold on average, which passed. Its 12 other rates are off twentyfold, and their changes between like cases by 106%, which missed. The worst are its only two of transition metals: Ti(NMe2)4 with NH3 is ten million times too slow, for no known reason, and Fe(CO)4 with H2, which changes spin, 20,000 times too fast. Its 20 activation energies are off by 7 kJ/mol (42%), which missed. In that order CCSD(T), which lacks that Ti case, is off by 6%, 16%, elevenfold, eightfold and 21%. Four more cases have no calculated rate. Nearly all the rates are of silanes and germanes, and none is of Mo, W, Ru, Rh or Ir, nor of an exchange between centres, a silylation, an addition to an oxo or a transfer of O.", "In 47 random cases with a rate, most of them small, a separate search from other random starts gave one over ten times higher in 1 (2%), by 300,000 times, and over ten times lower in 2.", "DFT refines only the potential's lowest saddle for a stage, unless that fails. ", "No site's model was checked against a measurement on a surface. So a small difference between two sites may be chance."], "molecules": {"HfCpCl3": {"spin": "singlet", "reacting_bonds": ["Hf–C 2.47 Å, order 0.37; summed over that group's 5 donor atoms, 1.82"], "charges_e": ["Hf +0.56"], "dipole_D": 4.32, "symmetry_number": 1}, "HOSiH2OSiH2OH": {"spin": "singlet", "reacting_bonds": ["H–O 0.97 Å, order 0.93", "H–O 0.96 Å, order 0.94"], "dipole_D": 2.44, "symmetry_number": 1}, "Hf(OSiH2OSiH2OH)Cl3": {"spin": "singlet", "reacting_bonds": ["Hf–O 1.93 Å, order 1.04", "H–O 0.97 Å, order 0.90"], "charges_e": ["Hf +0.69"], "dipole_D": 5.18, "symmetry_number": 1}, "CpH": {"spin": "singlet", "reacting_bonds": ["H–C 1.11 Å, order 0.92"], "dipole_D": 0.49, "symmetry_number": 2}}, "doubts": ["Some of these results are doubtful; see the notes after them."], "notes_on_the_results": {"doubts": ["In the product the new group has bent back and binds the metal again (Hf–O 2.34 Å, order 0.30), which lowers its enthalpy and entropy. A surface may not allow that, unless it's by a neighbouring group of the site itself."]}, "run_times": ["search over shapes, conformers and spins, with the learned potential OrbMol-v2, 4 runs (11 to 14 atoms): 20 to 59 s each on 4 vCPUs (AMD EPYC, Intel Xeon).", "ωB97X-D3(BJ) relaxations and vibrations, and single points in four functionals, in PySCF, 2 runs (11 to 14 atoms): 267 to 1,043 s each on 8 vCPUs (AMD EPYC).", "ωB97X-D3(BJ) relaxations and vibrations, and single points in four functionals, in PySCF (14 atoms): 1,111 s on 16 vCPUs (AMD EPYC).", "ωB97X-D3(BJ) relaxations and vibrations, and single points in four functionals, in PySCF (11 atoms): 154 s on 4 vCPUs (AMD EPYC).", "search for a reaction's path, with the learned potential OrbMol-v2, 2 runs (25 atoms): 447 to 1,991 s each on 16 vCPUs (AMD EPYC, Intel Xeon).", "ωB97X-D3(BJ) saddle search and vibrations, and single points in four functionals, in PySCF, 4 runs (25 atoms): 2,451 to 3,970 s each on 32 vCPUs (AMD EPYC, Intel Xeon).", "ωB97X-D3(BJ) relaxation of a complex, its vibrations, and single points in four functionals, in PySCF, 4 runs (25 atoms): 2,847 to 4,021 s each on 32 vCPUs (AMD EPYC, Intel Xeon).", "CCSD(T) in a triple-zeta basis, and MP2 in that and a quadruple-zeta one, in PySCF, 2 runs (14 atoms): 4,090 to 5,719 s each on 32 vCPUs (AMD EPYC).", "CCSD(T) in a triple-zeta basis, and MP2 in that and a quadruple-zeta one, in PySCF, 2 runs (11 atoms): 295 to 599 s each on 8 vCPUs (AMD EPYC)."]}